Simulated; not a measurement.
{"material": "Pm-3n Nb₃Pt(111) on Fm-3m Mg₂Sn(111)", "family": "metals on semiconductors and insulators", "design": {"substrate": "Mg2Sn", "film": "Nb3Pt", "fit": 1}, "method": "One abrupt interface between two stoichiometric slabs in vacuum, at 0 K, with the film strained to the substrate. Indices are on the axes of each space group's standard setting. Each crystal was relaxed beforehand in r²SCAN+rVV10 in VASP. The learned potential PET-MAD ranked its faces and endings, and with D3 chose the arrangement, and but for magnetic metals and some other magnets set the film's thinning and inner displacements and each slab's far face, which DFT holds as they are. r²SCAN+rVV10 in our DFT code (PAW, 480 eV, dipole correction) relaxed up to 6 Å on each side of the interface, and the same atoms of each slab alone, for up to three pairs of endings. The values are those of the pair with the highest work of separation less the cost of its two cuts, which is the potential's less what the bare slabs gain in DFT. Band edges are those of the unstrained bulk crystals in HSE06, plus any spin–orbit shift from r²SCAN in VASP, lined up by the atoms' potentials in each slab's middle, and followed to the interface along any field there.", "check_against_measurements": {"summary": "The barriers were compared with published measurements on 249 pairs, whatever face was measured and with a pair's two barriers related by its measured gap, and were 0.45 eV off for electrons and 0.53 for holes (root mean square), with the largest misses on wide gaps. Their differences between two substrates under one metal beat predicting none, though for electrons only narrowly without the gaps of over 5 eV, but those between two metals on one substrate didn't: they were 0.44 eV off against 0.38, though 70% of those measured at 0.2 eV or more had the right sign. The works were compared with those of 62 pairs, mostly from liquid drops on ceramics or glass and then raised by 28% (the median by which the solid metals' calculated surface energies exceed their liquids' measured surface tensions), and were 0.76 J/m² too high on average, most of all on nitrides, SiC and diamond, and their differences were worse than predicting none (1.04 against 0.54 J/m²). The dipole is unchecked. Where two metals' barriers were calculated to differ by 0.65 eV or more, the measured difference was typically a third of that, so a ranking of metals is the calculation's, and may not hold in real contacts. The 25 electron barriers that were calculated at 0.6 eV or less, with 1.5 eV or more for holes, were 0.5 eV too low on average. About a fifth of the library was added after this comparison: most of its magnets, ordered alloys and semimetals, every crystal of over 24 atoms, and those with Pr, Nd or a noble gas. Eleven electron barriers with those metals, seven of them Cr's, were then 0.77 eV off, or 0.43 without Cr on BN, which was 2.2 eV too low. Three more were stopped unfinished.", "properties": {"electron barrier": {"bar": "missed, with an error in a change of substrate of 0.63 eV, against a bar of 0.40 and 1.31 for predicting no change", "least_change_taken_as_resolved": "0.65 eV"}, "hole barrier": {"bar": "missed, with an error in a change of substrate of 0.80 eV, against a bar of 0.40 and 1.71 for predicting no change", "least_change_taken_as_resolved": "0.8 eV"}}, "failed": {"a barrier's change between two metals on one substrate": "an error of 0.44 eV, against a bar of 0.40 and 0.38 for predicting no change", "work of separation": "an error in a change of 1.04 J/m², against a bar of 0.45 and 0.54 for predicting no change"}}, "known_limit": "Against measurements of liquid metals on crystals with a gap, this method's works of separation did worse than predicting no change. They are those of ideal, clean faces, and can be many times the measured ones, above all on diamond, SiC and nitrides. Our DFT code often warns that a k-mesh, which is shifted off Γ, lacks the crystal's symmetry. For 107 bulk crystals with that warning, the HSE06 gaps were within 0.1 eV of VASP's. Its effect on the slabs is untested.", "warnings": ["Nothing tests how far the two crystals would react in time, or whether this interface could be grown. Other faces, endings or oxygen contents can give very different values."], "caution": "Some of these results are doubtful; see the notes after them.", "substrate": {"formula": "Mg2Sn", "space_group": "Fm-3m", "lattice_lengths_A": [6.737, 6.737, 6.737], "face": "(111)", "cells_in_the_ending": 1, "outer_planes_before_relaxing": "Mg, Sn at 1.0 Å, Mg at 1.9 Å", "on_the_relaxed_bare_face": "each element's outermost atom lies at a depth of 0.0 Å for Mg and 0.6 Å for Sn", "hse06_gap_eV": 0.04, "r2scan_rvv10_gap_without_spin_orbit_coupling_eV": 0.2, "spin_orbit_coupling_included": true, "bare_ionisation_energy_eV": 3.21, "bare_electron_affinity_eV": 3.17}, "film": {"formula": "Nb3Pt", "space_group": "Pm-3n", "lattice_lengths_A": [5.159, 5.159, 5.159], "face": "(111)", "cells_in_the_ending": 1, "outer_planes_before_relaxing": "Pt, Nb₃ at 0.7 Å, Pt at 1.5 Å, Nb₃ at 2.2 Å", "on_the_relaxed_bare_face": "each element's outermost atom lies at a depth of 0.0 Å for Pt and 0.5 Å for Nb", "note": "The lattice lengths are the unstrained crystal's, and the bare levels the strained film's.", "bare_work_function_eV": 4.01}, "fit": "3 cells of Nb₃Pt(111) on 7 of Mg₂Sn(111), with [11-2] along [2-31], in 137.6 Å² and 222 atoms; the film is strained by −0.3% and −0.3% in the plane and +0.5% along its normal", "values": {"electron_barrier_eV": 0.08, "hole_barrier_eV": -0.03, "work_of_separation_J_per_m2": 2.28, "shortest_distance_across_A": 2.65, "interface_dipole_eV": 0.77}, "standard_errors": {"work_of_separation_J_per_m2": 0.01, "electron_barrier_eV": 0.21, "hole_barrier_eV": 0.21, "interface_dipole_eV": 0.24, "shortest_distance_across_A": 0.01}, "definitions": {"electron_barrier_eV": "The substrate's conduction edge less the Fermi level.", "hole_barrier_eV": "The Fermi level less the substrate's valence edge.", "work_of_separation_J_per_m2": "The energy to part the interface into two relaxed slabs, with the film still strained.", "shortest_distance_across_A": "The shortest distance between an atom of the substrate and one of the film.", "interface_dipole_eV": "How far joining raises the film's levels against the substrate's, from where a common vacuum level puts them.", "standard_errors": "Rough allowances for tied endings, a field in a slab, charge in r²SCAN's bands or a semimetal's gap on the k-mesh. They aren't statistical, and leave out the method's own error."}, "search": ["the learned potential PET-MAD, with D3's dispersion, relaxed 64 placings of 2 pairs of endings, and has a work of separation of 2.43 J/m² for this one", "Mg₂Sn ends, before relaxing and in one cell of its face, in Mg, Sn at 1.0 Å, Mg at 1.9 Å", "Nb₃Pt ends, before relaxing and in one cell of its face, in Pt, Nb₃ at 0.7 Å, Pt at 1.5 Å, Nb₃ at 2.2 Å"], "other_endings": ["in the same DFT with Nb₃Pt ending in Nb₃, Pt at 0.7 Å, Nb₃ at 1.5 Å, Pt at 2.2 Å, which ranks 0.01 J/m² behind: electron barrier 0.23 eV, hole barrier −0.19 eV, dipole +0.51 eV and work of separation 2.27 J/m², with a bare work function of 3.92 eV for Nb₃Pt and Nb–Mg nearest across (its joined cell's furthest atom, of Mg, moved 1.73 Å; less sure, for charge in r²SCAN's own bands, a negative barrier and a rearranged joined cell)", "another pair of endings ties with the first, in this ranking or in the potential's alone, so its values could have come first"], "bonding": "shortest distance across 2.65 Å (Pt–Mg, the film's atom first); contacts within 1.17 times their covalent radii and 0.7 Å of both atoms' shortest: Pt–Mg 10.2 per nm² at 2.65–3.13 Å, Nb–Mg 19.6 per nm² at 2.68–3.24 Å, Pt–Sn 6.5 per nm² at 2.78–3.05 Å, Nb–Sn 13.1 per nm² at 2.82–3.27 Å", "structure": {"cell_A": [[-2.382, 12.377, 0.0], [-9.528, -8.252, 0.0], [0.0, 0.0, 46.08]], "symbols": "Mg Sn Mg Mg Sn Mg Mg Sn Mg Mg Sn Mg Mg Sn Mg Mg Sn Mg Mg Sn Mg Mg Sn Mg Mg Sn Mg Mg Sn Mg Mg Sn Mg Mg Sn Mg Mg Sn Mg Mg Sn Mg Mg Sn Mg Mg Sn Mg Mg Sn Mg Mg Sn Mg Mg Sn Mg Mg Sn Mg Mg Sn Mg Mg Sn Mg Mg Sn Mg Mg Sn Mg Mg Sn Mg Mg Sn Mg Mg Sn Mg Mg Sn Mg Mg Sn Mg Mg Sn Mg Mg Sn Mg Mg Sn Mg Mg Sn Mg Mg Sn Mg Mg Sn Mg Mg Sn Mg Mg Sn Mg Mg Sn Mg Mg Sn Mg Mg Sn Mg Mg Sn Mg Mg Sn Mg Nb Nb Nb Pt Nb Nb Nb Pt Nb Nb Nb Pt Nb Nb Nb Pt Nb Nb Nb Pt Nb Nb Nb Pt Nb Nb Nb Pt Nb Nb Nb Pt Nb Nb Nb Pt Nb Nb Nb Pt Nb Nb Nb Pt Nb Nb Nb Pt Nb Nb Nb Pt Nb Nb Nb Pt Nb Nb Nb Pt Nb Nb Nb Pt Nb Nb Nb Pt Nb Nb Nb Pt Nb Nb Nb Pt Nb Nb Nb Pt Nb Nb Nb Pt Nb Nb Nb Pt Nb Nb Nb Pt Nb Nb Nb Pt", "substrate_atoms": 126, "positions_from_the_learned_potential_A": [[-7.14, -4.13, 6.57], [-4.76, -2.75, 7.22], [-7.14, -1.38, 8.31], [-4.76, -2.75, 10.19], [-7.15, -1.38, 11.2], [-7.15, -4.13, 12.17], [-7.15, -1.38, 14.12], [-7.15, -4.13, 15.09], [-4.76, -2.75, 16.06], [-7.15, -4.13, 18.01], [-4.76, -2.75, 18.98], [-7.15, -1.38, 19.95], [-4.76, -2.75, 21.9], [-7.15, -1.38, 22.87], [-6.91, -3.98, 24.18], [-7.18, -1.23, 25.9], [-7.45, -3.74, 27.67], [-4.63, -2.71, 26.72], [-9.53, -0.0, 6.57], [-7.15, 1.37, 7.22], [-9.53, 2.75, 8.31], [-7.14, 1.37, 10.19], [-9.53, 2.75, 11.2], [-9.53, -0.0, 12.17], [-9.53, 2.75, 14.12], [-9.53, -0.0, 15.09], [-7.15, 1.38, 16.06], [-9.53, -0.0, 18.01], [-7.15, 1.38, 18.98], [-9.53, 2.75, 19.95], [-7.15, 1.38, 21.9], [-9.53, 2.75, 22.87], [-9.56, 0.06, 23.84], [-9.46, 2.71, 26.7], [-10.03, 0.03, 26.61], [-7.13, 0.97, 27.81], [-4.76, -0.0, 6.57], [-2.38, 1.37, 7.22], [-4.76, 2.75, 8.31], [-2.38, 1.37, 10.19], [-4.76, 2.75, 11.2], [-4.76, -0.0, 12.17], [-4.76, 2.75, 14.12], [-4.76, -0.0, 15.09], [-2.38, 1.38, 16.06], [-4.76, -0.0, 18.01], [-2.38, 1.38, 18.98], [-4.76, 2.75, 19.95], [-2.38, 1.38, 21.9], [-4.76, 2.75, 22.87], [-4.78, -0.19, 23.94], [-4.52, 2.3, 25.6], [-4.12, 0.32, 27.81], [-9.76, -6.04, 28.16], [-7.14, 4.13, 6.57], [-4.76, 5.5, 7.22], [-7.14, 6.87, 8.31], [-4.76, 5.5, 10.19], [-7.15, 6.88, 11.2], [-7.15, 4.13, 12.17], [-7.15, 6.88, 14.12], [-7.15, 4.13, 15.09], [-4.76, 5.5, 16.06], [-7.15, 4.13, 18.01], [-4.76, 5.5, 18.98], [-7.15, 6.88, 19.95], [-4.76, 5.5, 21.9], [-7.15, 6.88, 22.87], [-7.19, 4.1, 23.69], [-6.76, 6.63, 25.87], [-6.97, 3.81, 26.43], [-4.99, 3.46, 28.13], [-11.91, 4.13, 6.57], [-9.53, 5.5, 7.22], [-9.53, -5.5, 8.31], [-9.53, 5.5, 10.19], [-9.53, -5.5, 11.2], [0.0, 0.0, 12.17], [-9.53, -5.5, 14.12], [0.0, 0.0, 15.09], [-9.53, 5.5, 16.06], [0.0, 0.0, 18.01], [-9.53, 5.5, 18.98], [-9.53, -5.5, 19.95], [-9.53, 5.5, 21.9], [-9.53, -5.5, 22.87], [-11.85, 4.1, 23.7], [-9.27, -5.38, 25.53], [-11.65, 4.33, 26.48], [-9.01, 5.73, 27.75], [-2.38, 4.13, 6.57], [-9.53, -2.75, 7.22], [-2.38, 6.87, 8.31], [-9.53, -2.75, 10.19], [-2.38, 6.88, 11.2], [-2.38, 4.13, 12.17], [-2.38, 6.88, 14.12], [-2.38, 4.13, 15.09], [-9.53, -2.75, 16.06], [-2.38, 4.13, 18.01], [-9.53, -2.75, 18.98], [-2.38, 6.88, 19.95], [-9.53, -2.75, 21.9], [-2.38, 6.88, 22.87], [-2.36, 4.13, 23.88], [-2.9, 6.77, 25.83], [-2.39, 3.95, 26.88], [-9.79, -2.65, 26.54], [-4.76, 8.25, 6.57], [-2.38, 9.63, 7.22], [-2.38, -1.38, 8.31], [-2.38, 9.63, 10.19], [-2.38, -1.38, 11.2], [-4.76, 8.25, 12.17], [-2.38, -1.38, 14.12], [-4.76, 8.25, 15.09], [-2.38, 9.63, 16.06], [-4.76, 8.25, 18.01], [-2.38, 9.63, 18.98], [-2.38, -1.38, 19.95], [-2.38, 9.63, 21.9], [-2.38, -1.38, 22.87], [-4.87, 8.39, 24.06], [-2.32, -0.87, 25.87], [-4.82, 7.73, 27.76], [-2.77, 9.91, 27.75], [-5.46, 7.12, 39.5], [-7.71, -2.76, 39.51], [-3.22, 0.0, 39.51], [-3.08, 8.32, 38.89], [-5.16, -4.39, 38.26], [-5.92, -1.38, 38.26], [-2.93, -2.24, 38.26], [-1.5, 0.08, 37.26], [-2.44, 10.05, 36.75], [-1.91, 6.91, 36.75], [-4.88, 8.03, 36.75], [-4.67, -2.67, 35.96], [-2.1, -1.67, 35.21], [-9.85, 0.1, 35.22], [-6.82, -0.94, 35.22], [-3.08, 8.33, 34.5], [-4.08, -0.95, 33.77], [-5.87, 8.3, 33.75], [-6.48, -3.02, 33.76], [-1.49, 0.05, 33.05], [-3.67, 6.62, 32.24], [-4.31, 9.72, 32.23], [-10.86, 0.41, 32.24], [-4.68, -2.69, 31.54], [-5.64, 7.28, 30.75], [-2.71, 11.03, 30.76], [-3.33, -0.26, 30.8], [-3.1, 8.34, 30.04], [-5.21, -4.32, 29.25], [-5.88, -1.41, 29.2], [-3.01, -2.32, 29.26], [-1.5, -0.07, 28.64], [-0.7, 1.62, 39.5], [-5.32, 4.12, 39.51], [-10.37, -1.37, 39.51], [-7.84, -5.43, 38.89], [-2.78, 2.49, 38.26], [-3.54, 5.49, 38.26], [-10.07, -3.62, 38.26], [-8.64, -1.3, 37.26], [-7.2, -3.7, 36.75], [-9.06, 5.54, 36.75], [-9.65, -5.73, 36.75], [-2.29, 4.2, 35.96], [-9.24, -3.05, 35.21], [-7.47, 6.97, 35.22], [-4.44, 5.93, 35.22], [-7.84, -5.42, 34.5], [-1.67, 5.95, 33.76], [-1.09, 2.81, 33.77], [-4.1, 3.88, 33.76], [-8.63, -1.29, 33.02], [-8.41, -7.13, 32.23], [-9.01, -4.04, 32.27], [-6.05, -5.08, 32.21], [-2.27, 4.21, 31.62], [-0.92, 1.77, 30.88], [-7.44, -2.71, 30.77], [-10.4, -1.63, 30.78], [-7.86, -5.46, 30.01], [-2.86, 2.53, 29.46], [-3.26, 5.64, 29.29], [-10.07, -3.68, 29.4], [-8.58, -1.3, 28.55], [-7.85, 0.24, 39.5], [-2.94, 10.99, 39.51], [-7.99, 5.5, 39.51], [-5.46, 1.45, 38.89], [-9.93, 1.11, 38.26], [-10.68, 4.12, 38.26], [-7.69, 3.26, 38.26], [-6.26, 5.58, 37.26], [-4.82, 3.17, 36.75], [-4.3, 0.03, 36.75], [-7.27, 1.15, 36.75], [-9.43, 2.83, 35.96], [-6.86, 3.83, 35.21], [-2.71, 1.47, 35.22], [-9.2, -7.82, 35.22], [-5.46, 1.45, 34.5], [-8.82, 4.56, 33.76], [-8.22, 1.42, 33.75], [-11.24, 2.49, 33.76], [-6.28, 5.58, 33.03], [-6.05, -0.3, 32.19], [-6.63, 2.83, 32.22], [-3.7, 1.79, 32.29], [-9.43, 2.8, 31.6], [-8.03, 0.41, 30.76], [-5.01, 4.29, 30.81], [-8.06, 5.24, 30.75], [-5.49, 1.5, 30.03], [-10.0, 1.09, 29.34], [-10.62, 4.02, 29.32], [-7.79, 3.21, 29.32], [-6.42, 5.63, 28.56]], "relaxed_positions_A": [[-7.14, -4.13, 6.57], [-4.76, -2.75, 7.22], [-7.14, -1.38, 8.31], [-4.76, -2.75, 10.19], [-7.15, -1.38, 11.2], [-7.15, -4.13, 12.17], [-7.15, -1.38, 14.12], [-7.15, -4.13, 15.09], [-4.76, -2.75, 16.06], [-7.15, -4.13, 18.01], [-4.76, -2.75, 18.98], [-7.15, -1.38, 19.95], [-4.76, -2.75, 21.9], [-7.15, -1.38, 22.87], [-6.93, -3.97, 24.16], [-7.19, -1.24, 25.89], [-7.42, -3.72, 27.7], [-4.64, -2.71, 26.73], [-9.53, -0.0, 6.57], [-7.15, 1.37, 7.22], [-9.53, 2.75, 8.31], [-7.14, 1.37, 10.19], [-9.53, 2.75, 11.2], [-9.53, 0.0, 12.17], [-9.53, 2.75, 14.12], [-9.53, 0.0, 15.09], [-7.15, 1.38, 16.06], [-9.53, 0.0, 18.01], [-7.15, 1.38, 18.98], [-9.53, 2.75, 19.95], [-7.15, 1.38, 21.9], [-9.53, 2.75, 22.87], [-9.54, 0.06, 23.87], [-9.44, 2.7, 26.72], [-10.05, 0.04, 26.68], [-7.15, 0.92, 27.89], [-4.76, -0.0, 6.57], [-2.38, 1.37, 7.22], [-4.76, 2.75, 8.31], [-2.38, 1.37, 10.19], [-4.76, 2.75, 11.2], [-4.76, 0.0, 12.17], [-4.76, 2.75, 14.12], [-4.76, 0.0, 15.09], [-2.38, 1.38, 16.06], [-4.76, 0.0, 18.01], [-2.38, 1.38, 18.98], [-4.76, 2.75, 19.95], [-2.38, 1.38, 21.9], [-4.76, 2.75, 22.87], [-4.77, -0.18, 23.92], [-4.44, 2.33, 25.61], [-4.12, 0.28, 27.78], [-9.69, -6.01, 28.18], [-7.14, 4.13, 6.57], [-4.76, 5.5, 7.22], [-7.14, 6.87, 8.31], [-4.76, 5.5, 10.19], [-7.15, 6.88, 11.2], [-7.15, 4.13, 12.17], [-7.15, 6.88, 14.12], [-7.15, 4.13, 15.09], [-4.76, 5.5, 16.06], [-7.15, 4.13, 18.01], [-4.76, 5.5, 18.98], [-7.15, 6.88, 19.95], [-4.76, 5.5, 21.9], [-7.15, 6.88, 22.87], [-7.19, 4.1, 23.71], [-6.75, 6.62, 25.86], [-6.96, 3.8, 26.47], [-5.01, 3.37, 28.17], [-11.91, 4.13, 6.57], [-9.53, 5.5, 7.22], [-9.53, -5.5, 8.31], [-9.53, 5.5, 10.19], [-9.53, -5.5, 11.2], [0.0, 0.0, 12.17], [-9.53, -5.5, 14.12], [0.0, 0.0, 15.09], [-9.53, 5.5, 16.06], [0.0, 0.0, 18.01], [-9.53, 5.5, 18.98], [-9.53, -5.5, 19.95], [-9.53, 5.5, 21.9], [-9.53, -5.5, 22.87], [-11.85, 4.1, 23.72], [-9.33, -5.4, 25.53], [-11.63, 4.3, 26.53], [-8.96, 5.74, 27.85], [-2.38, 4.13, 6.57], [-9.53, -2.75, 7.22], [-2.38, 6.87, 8.31], [-9.53, -2.75, 10.19], [-2.38, 6.88, 11.2], [-2.38, 4.13, 12.17], [-2.38, 6.88, 14.12], [-2.38, 4.13, 15.09], [-9.53, -2.75, 16.06], [-2.38, 4.13, 18.01], [-9.53, -2.75, 18.98], [-2.38, 6.88, 19.95], [-9.53, -2.75, 21.9], [-2.38, 6.88, 22.87], [-2.36, 4.14, 23.89], [-2.92, 6.75, 25.87], [-2.39, 3.98, 26.94], [-9.75, -2.66, 26.53], [-4.76, 8.25, 6.57], [-2.38, 9.63, 7.22], [-2.38, -1.38, 8.31], [-2.38, 9.63, 10.19], [-2.38, -1.38, 11.2], [-4.76, 8.25, 12.17], [-2.38, -1.38, 14.12], [-4.76, 8.25, 15.09], [-2.38, 9.63, 16.06], [-4.76, 8.25, 18.01], [-2.38, 9.63, 18.98], [-2.38, -1.38, 19.95], [-2.38, 9.63, 21.9], [-2.38, -1.38, 22.87], [-4.85, 8.34, 23.96], [-2.3, -0.9, 25.86], [-4.85, 7.74, 27.78], [-2.79, 9.94, 27.88], [-5.47, 7.11, 39.59], [-7.72, -2.76, 39.59], [-3.23, -0.0, 39.59], [-3.09, 8.32, 38.98], [-5.17, -4.4, 38.34], [-5.93, -1.39, 38.35], [-2.93, -2.25, 38.34], [-1.51, 0.07, 37.35], [-2.45, 10.04, 36.83], [-1.92, 6.91, 36.83], [-4.89, 8.02, 36.83], [-4.68, -2.68, 36.05], [-2.11, -1.68, 35.3], [-9.86, 0.09, 35.31], [-6.83, -0.95, 35.3], [-3.09, 8.32, 34.59], [-4.09, -0.95, 33.83], [-5.86, 8.3, 33.82], [-6.49, -3.02, 33.82], [-1.51, 0.04, 33.09], [-3.71, 6.59, 32.33], [-4.31, 9.73, 32.3], [-10.83, 0.4, 32.31], [-4.68, -2.69, 31.66], [-5.65, 7.29, 30.8], [-2.7, 11.03, 30.83], [-3.34, -0.25, 30.82], [-3.12, 8.32, 30.17], [-5.23, -4.3, 29.38], [-5.83, -1.39, 29.35], [-3.04, -2.34, 29.35], [-1.49, -0.01, 28.74], [-0.71, 1.61, 39.59], [-5.33, 4.11, 39.59], [-10.38, -1.38, 39.59], [-7.85, -5.43, 38.98], [-2.79, 2.48, 38.34], [-3.54, 5.49, 38.35], [-10.08, -3.62, 38.34], [-8.65, -1.3, 37.35], [-7.21, -3.71, 36.83], [-9.07, 5.53, 36.83], [-9.66, -5.73, 36.83], [-2.3, 4.2, 36.05], [-9.25, -3.05, 35.3], [-7.48, 6.97, 35.31], [-4.45, 5.93, 35.3], [-7.85, -5.43, 34.59], [-1.68, 5.94, 33.82], [-1.09, 2.8, 33.83], [-4.12, 3.87, 33.81], [-8.63, -1.29, 33.06], [-8.45, -7.16, 32.32], [-9.03, -4.02, 32.34], [-6.04, -5.09, 32.29], [-2.26, 4.21, 31.68], [-0.91, 1.78, 30.9], [-7.46, -2.74, 30.81], [-10.43, -1.63, 30.81], [-7.88, -5.48, 30.15], [-2.83, 2.54, 29.51], [-3.28, 5.59, 29.36], [-10.12, -3.68, 29.44], [-8.63, -1.32, 28.67], [-7.85, 0.24, 39.59], [-2.95, 10.99, 39.59], [-8.0, 5.5, 39.59], [-5.47, 1.44, 38.98], [-9.94, 1.1, 38.34], [-10.69, 4.11, 38.35], [-7.7, 3.25, 38.34], [-6.27, 5.57, 37.35], [-4.83, 3.17, 36.83], [-4.31, 0.03, 36.83], [-7.27, 1.15, 36.83], [-9.44, 2.82, 36.05], [-6.87, 3.83, 35.3], [-2.72, 1.47, 35.31], [-9.21, -7.83, 35.3], [-5.47, 1.45, 34.59], [-8.83, 4.54, 33.81], [-8.24, 1.43, 33.81], [-11.24, 2.48, 33.82], [-6.3, 5.58, 33.09], [-6.08, -0.29, 32.27], [-6.64, 2.85, 32.28], [-3.67, 1.78, 32.34], [-9.45, 2.8, 31.65], [-8.02, 0.44, 30.81], [-5.02, 4.27, 30.85], [-8.08, 5.23, 30.82], [-5.48, 1.5, 30.13], [-9.99, 1.1, 29.39], [-10.61, 4.01, 29.36], [-7.79, 3.21, 29.36], [-6.36, 5.59, 28.68]], "largest_force_eV_per_A": 0.041}, "notes_on_the_results": {"warnings": ["r²SCAN all but closes Mg₂Sn's gap, so its edges are less sure.", "The Fermi level has reached r²SCAN's own valence band, whose carriers hold it back, so the barriers are less sure. The edges are read just behind the relaxed atoms.", "A negative barrier's size isn't reliable, since the edges were corrected after the charge had settled, and the k-mesh misses the band's extremum. It means that there is little or no barrier, and that the other is about the gap.", "The joined cell has rearranged, moving an atom of Mg in Mg₂Sn by 2.4 Å, and another search could end elsewhere."]}, "run_times": ["structure search with the learned potential PET-MAD and D3 (222 atoms): 674 s on 16 vCPUs (AMD EPYC).", "r²SCAN+rVV10 potentials and edges of a bulk crystal in our DFT code (3 atoms): 4 s on 16 vCPUs (AMD EPYC).", "HSE06 band edges of a bulk crystal in our DFT code (3 atoms): 6 s on 16 vCPUs (AMD EPYC).", "r²SCAN+rVV10 relaxation of a slab in our DFT code, 5 runs (96 to 222 atoms): 105 to 2,106 s each on 16 vCPUs (Intel Xeon).", "r²SCAN+rVV10 single point of a slab in our DFT code, 2 runs (222 atoms): 537 to 1,322 s each on 60 vCPUs (AMD EPYC, Intel Xeon).", "r²SCAN+rVV10 single point of a slab in our DFT code, 3 runs (96 to 126 atoms): 276 to 587 s each on 16 vCPUs (Intel Xeon)."]}